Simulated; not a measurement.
{"series": "Pairs of B on a site of Si with a defect on a site of Hf in zircon-type HfSiO4, at the charge 0", "what_changes": "the partner", "about": "These values are gathered from the members' own records, and the series may have further members that aren't given here. A pair of members is compared in the methods that have both. The methods disagree on it if two put it in opposite orders, each by more than any stated margin, and it's otherwise too close to tell if one is within that margin. Signs are counted likewise. A percentage is null where the mean size is within the margin. Agreement between methods doesn't show that they're right.", "quantities": [{"quantity": "the relaxation volume, in Å³", "methods_and_checks": ["Plane-wave PAW DFT, from supercells' stresses, with each method on its own lattice. Against measurements, and as a share of their mean size, HSE06 missed the volumes of 12 dopants in Si, Ge, GaAs and diamond by 20% on average, the pressure shifts of 16 levels in Si, Ge, GaAs and InP by 19%, and the traceless dipoles of 6 defects in Si and diamond by 26%, with every clear sign right. Most of those levels' shifts are largely the band's own. No other host was checked, and so no oxide or nitride."], "members": [{"member": "La on a site of Hf", "HSE06": 12.3, "DD-r²SCAN": 12.0, "r²SCAN": 12.0}, {"member": "Y on a site of Hf", "HSE06": 5.7, "DD-r²SCAN": 5.3, "r²SCAN": 5.4}], "agreement": {"margin": 0.7, "all methods": {"on_each_member's_sign": {"agree": 2, "disagree": 0}, "on_each_pair's_order": {"agree": 1, "disagree": 0}}, "DD-r²SCAN against HSE06": {"on_each_member's_sign": {"agree": 2, "disagree": 0}, "on_each_pair's_order": {"agree": 1, "disagree": 0}, "mean_difference": -0.35, "mean_absolute_difference_as_percent_of_the_mean_size": 3.9, "mean_absolute_difference_in_changes_between_members_as_percent_of_their_mean_size": 1.5}, "r²SCAN against HSE06": {"on_each_member's_sign": {"agree": 2, "disagree": 0}, "on_each_pair's_order": {"agree": 1, "disagree": 0}, "mean_difference": -0.3, "mean_absolute_difference_as_percent_of_the_mean_size": 3.3, "mean_absolute_difference_in_changes_between_members_as_percent_of_their_mean_size": 0.0}}}]}